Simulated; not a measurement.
{"material": "P6₃/mmc Ta₄AlC₃(0001) on Cmce LaOS(110)", "family": "metals on semiconductors and insulators", "design": {"substrate": "LaOS", "film": "Ta4AlC3", "fit": 1}, "method": "One abrupt interface between two stoichiometric slabs in vacuum, at 0 K, with the film strained to the substrate. Indices are on the axes of each space group's standard setting. Each crystal was relaxed beforehand in r²SCAN+rVV10 in VASP. The learned potential PET-MAD ranked its faces and endings, and with D3 chose the arrangement, and but for magnetic metals and some other magnets set the film's thinning and inner displacements and each slab's far face, which DFT holds as they are. r²SCAN+rVV10 in our DFT code (PAW, 480 eV, dipole correction) relaxed up to 6 Å on each side of the interface, and the same atoms of each slab alone, for up to three pairs of endings. The values are those of the pair with the highest work of separation less the cost of its two cuts, which is the potential's less what the bare slabs gain in DFT. Band edges are those of the unstrained bulk crystals in HSE06, plus any spin–orbit shift from r²SCAN in VASP, lined up by the atoms' potentials in each slab's middle, and followed to the interface along any field there.", "check_against_measurements": {"summary": "The barriers were compared with published measurements on 249 pairs, whatever face was measured and with a pair's two barriers related by its measured gap, and were 0.45 eV off for electrons and 0.53 for holes (root mean square), with the largest misses on wide gaps. Their differences between two substrates under one metal beat predicting none, though for electrons only narrowly without the gaps of over 5 eV, but those between two metals on one substrate didn't: they were 0.44 eV off against 0.38, though 70% of those measured at 0.2 eV or more had the right sign. The works were compared with those of 62 pairs, mostly from liquid drops on ceramics or glass and then raised by 28% (the median by which the solid metals' calculated surface energies exceed their liquids' measured surface tensions), and were 0.76 J/m² too high on average, most of all on nitrides, SiC and diamond, and their differences were worse than predicting none (1.04 against 0.54 J/m²). The dipole is unchecked. Where two metals' barriers were calculated to differ by 0.65 eV or more, the measured difference was typically a third of that, so a ranking of metals is the calculation's, and may not hold in real contacts. The 25 electron barriers that were calculated at 0.6 eV or less, with 1.5 eV or more for holes, were 0.5 eV too low on average. About a fifth of the library was added after this comparison: most of its magnets, ordered alloys and semimetals, every crystal of over 24 atoms, and those with Pr, Nd or a noble gas. Eleven electron barriers with those metals, seven of them Cr's, were then 0.77 eV off, or 0.43 without Cr on BN, which was 2.2 eV too low. Three more were stopped unfinished.", "properties": {"electron barrier": {"bar": "missed, with an error in a change of substrate of 0.63 eV, against a bar of 0.40 and 1.31 for predicting no change", "least_change_taken_as_resolved": "0.65 eV"}, "hole barrier": {"bar": "missed, with an error in a change of substrate of 0.80 eV, against a bar of 0.40 and 1.71 for predicting no change", "least_change_taken_as_resolved": "0.8 eV"}}, "failed": {"a barrier's change between two metals on one substrate": "an error of 0.44 eV, against a bar of 0.40 and 0.38 for predicting no change", "work of separation": "an error in a change of 1.04 J/m², against a bar of 0.45 and 0.54 for predicting no change"}}, "known_limit": "Against measurements of liquid metals on crystals with a gap, this method's works of separation did worse than predicting no change. They are those of ideal, clean faces, and can be many times the measured ones, above all on diamond, SiC and nitrides. Our DFT code often warns that a k-mesh, which is shifted off Γ, lacks the crystal's symmetry. For 107 bulk crystals with that warning, the HSE06 gaps were within 0.1 eV of VASP's. Its effect on the slabs is untested.", "warnings": ["Nothing tests how far the two crystals would react in time, or whether this interface could be grown. Other faces, endings or oxygen contents can give very different values."], "caution": "Some of these results are doubtful; see the notes after them.", "substrate": {"formula": "LaOS", "space_group": "Cmce", "lattice_lengths_A": [13.189, 5.927, 5.923], "face": "(110)", "cells_in_the_ending": 1, "outer_planes_before_relaxing": "LaS, O₂ at 0.9 Å, LaS at 1.6 Å, LaS at 2.8 Å", "on_the_relaxed_bare_face": "each element's outermost atom lies at a depth of 0.0 Å for S, 0.3 Å for La and 1.0 Å for O", "hse06_gap_eV": 2.51, "r2scan_rvv10_gap_without_spin_orbit_coupling_eV": 1.82, "spin_orbit_coupling_included": true, "bare_ionisation_energy_eV": 3.76, "bare_electron_affinity_eV": 1.25}, "film": {"formula": "Ta4AlC3", "space_group": "P6_3/mmc", "lattice_lengths_A": [3.118, 3.118, 24.13], "face": "(0001)", "cells_in_the_ending": 1, "outer_planes_before_relaxing": "Ta, C at 1.2 Å, Ta at 2.5 Å", "on_the_relaxed_bare_face": "each element's outermost atom lies at a depth of 0.0 Å for Ta, 1.1 Å for C and 9.7 Å for Al", "note": "The lattice lengths are the unstrained crystal's, and the bare levels the strained film's.", "bare_work_function_eV": 4.95}, "fit": "15 cells of Ta₄AlC₃(0001) on 3 of LaOS(110), with [1-210] along [1-12], in 128.5 Å² and 246 atoms; the film is strained by +2.5% and −0.8% in the plane and −0.7% along its normal", "values": {"electron_barrier_eV": 2.54, "hole_barrier_eV": -0.02, "work_of_separation_J_per_m2": 1.73, "shortest_distance_across_A": 2.47, "interface_dipole_eV": 1.17}, "standard_errors": {"electron_barrier_eV": 0.2, "hole_barrier_eV": 0.2, "interface_dipole_eV": 0.2}, "definitions": {"electron_barrier_eV": "The substrate's conduction edge less the Fermi level.", "hole_barrier_eV": "The Fermi level less the substrate's valence edge.", "work_of_separation_J_per_m2": "The energy to part the interface into two relaxed slabs, with the film still strained.", "shortest_distance_across_A": "The shortest distance between an atom of the substrate and one of the film.", "interface_dipole_eV": "How far joining raises the film's levels against the substrate's, from where a common vacuum level puts them.", "standard_errors": "Rough allowances for tied endings, a field in a slab, charge in r²SCAN's bands or a semimetal's gap on the k-mesh. They aren't statistical, and leave out the method's own error."}, "search": ["the learned potential PET-MAD, with D3's dispersion, relaxed 32 placings of 2 pairs of endings, and has a work of separation of 1.96 J/m² for this one", "LaOS ends, before relaxing and in one cell of its face, in LaS, O₂ at 0.9 Å, LaS at 1.6 Å, LaS at 2.8 Å", "Ta₄AlC₃ ends, before relaxing and in one cell of its face, in Ta, C at 1.2 Å, Ta at 2.5 Å"], "other_endings": ["in the same DFT with Ta₄AlC₃ ending in Al, Ta at 2.2 Å, which ranks 0.14 J/m² behind: electron barrier 1.74 eV, hole barrier 0.77 eV, dipole +1.43 eV and work of separation 1.60 J/m², with a bare work function of 4.41 eV for Ta₄AlC₃ and Al–S nearest across (its joined cell's furthest atom, of S, moved 3.10 Å; less sure, for a rearranged joined cell and the start of a reaction or of mixing)"], "bonding": "shortest distance across 2.47 Å (Ta–S, the film's atom first); contacts within 1.17 times their covalent radii and 0.7 Å of both atoms' shortest: Ta–S 7.0 per nm² at 2.47–2.58 Å, Ta–La 3.9 per nm² at 3.51–4.12 Å", "structure": {"cell_A": [[5.923, 7.23, 0.0], [-11.845, 7.23, 0.0], [0.0, 0.0, 44.8]], "symbols": "La S O O S La La S O O S La La S O O S La La S O O S La La S O O S La La S O O S La La S O O S La La S O O S La La S O O S La La S O O S La La S O O S La La S O O S La La S O O S La La S O O S La La S O O S La La S O O S La La S O O S La La S O O S La La S O O S La La S O O S La La S O O S La Al Ta C Ta C Ta C Ta Al Ta C Ta C Ta C Ta Al Ta C Ta C Ta C Ta Al Ta C Ta C Ta C Ta Al Ta C Ta C Ta C Ta Al Ta C Ta C Ta C Ta Al Ta C Ta C Ta C Ta Al Ta C Ta C Ta C Ta Al Ta C Ta C Ta C Ta Al Ta C Ta C Ta C Ta Al Ta C Ta C Ta C Ta Al Ta C Ta C Ta C Ta Al Ta C Ta C Ta C Ta Al Ta C Ta C Ta C Ta Al Ta C Ta C Ta C Ta", "substrate_atoms": 126, "positions_from_the_learned_potential_A": [[-5.91, 12.53, 7.49], [-2.09, 7.49, 7.16], [-1.38, 11.05, 8.15], [-4.57, 10.98, 8.22], [-9.52, 7.08, 8.58], [-5.96, 9.25, 8.92], [-2.97, 11.37, 9.83], [-6.63, 6.43, 10.09], [-1.49, 9.69, 10.71], [-4.45, 9.65, 10.78], [-5.14, 13.0, 11.42], [-2.97, 8.01, 11.61], [-5.92, 10.15, 12.56], [-8.14, 5.16, 12.76], [-1.48, 8.49, 13.4], [-4.44, 8.46, 13.46], [-3.7, 11.79, 14.11], [-5.92, 14.02, 14.3], [-2.96, 8.94, 15.27], [-0.74, 11.18, 15.46], [-1.48, 7.27, 16.11], [-4.44, 7.25, 16.17], [-5.18, 10.57, 16.81], [-8.88, 5.58, 17.01], [-5.92, 7.72, 17.97], [-2.22, 9.96, 18.17], [-7.4, 6.06, 18.81], [-4.44, 13.26, 18.87], [-3.7, 9.36, 19.52], [-5.92, 11.6, 19.71], [-8.88, 6.49, 20.73], [-0.74, 8.74, 20.88], [-7.43, 4.84, 21.49], [-4.48, 12.06, 21.51], [-5.07, 8.01, 22.23], [-3.08, 10.35, 22.48], [-6.05, 12.53, 23.25], [-2.32, 7.37, 23.82], [-1.51, 10.78, 24.07], [-4.75, 10.75, 24.0], [-5.74, 13.4, 26.15], [-6.23, 9.23, 24.65], [0.01, 5.3, 7.49], [-8.02, 7.49, 7.16], [-7.3, 11.05, 8.15], [1.36, 3.75, 8.22], [2.32, 7.08, 8.58], [-0.04, 2.02, 8.92], [2.95, 4.14, 9.83], [5.21, 6.43, 10.09], [-7.41, 9.69, 10.71], [1.47, 2.42, 10.78], [0.78, 5.77, 11.42], [-8.89, 8.01, 11.61], [-0.0, 2.92, 12.56], [3.7, 5.16, 12.76], [-7.4, 8.49, 13.4], [-10.36, 8.46, 13.46], [2.22, 4.56, 14.11], [0.0, 6.79, 14.3], [-8.88, 8.94, 15.27], [-6.66, 11.18, 15.46], [-7.4, 7.27, 16.11], [-10.36, 7.25, 16.17], [0.74, 3.34, 16.81], [2.96, 5.58, 17.01], [0.0, 0.49, 17.97], [-8.14, 9.96, 18.17], [4.44, 6.06, 18.81], [1.48, 6.03, 18.87], [-9.62, 9.36, 19.52], [0.0, 4.37, 19.71], [2.96, 6.51, 20.71], [-6.61, 8.72, 20.94], [-7.45, 12.04, 21.43], [1.41, 4.83, 21.55], [-11.04, 8.04, 22.13], [-9.04, 10.35, 22.45], [-0.12, 5.24, 23.35], [-8.45, 7.39, 23.81], [-7.5, 10.89, 24.04], [1.19, 3.44, 24.04], [1.22, 6.03, 26.16], [-0.24, 1.86, 24.66], [-5.91, 5.3, 7.49], [3.83, 7.49, 7.16], [-1.38, 3.82, 8.15], [-4.57, 3.75, 8.22], [-3.6, 7.08, 8.58], [-0.04, 9.25, 8.92], [-2.97, 4.14, 9.83], [-0.71, 6.43, 10.09], [-1.49, 2.46, 10.71], [1.47, 9.65, 10.78], [-5.14, 5.77, 11.42], [2.95, 8.01, 11.61], [0.0, 10.15, 12.56], [-2.22, 5.16, 12.76], [-1.48, 1.26, 13.4], [1.48, 8.46, 13.46], [-3.7, 4.56, 14.11], [-5.92, 6.79, 14.3], [2.96, 8.94, 15.27], [-0.74, 3.95, 15.46], [4.44, 7.27, 16.11], [1.48, 7.25, 16.17], [-5.18, 3.34, 16.81], [-2.96, 5.58, 17.01], [-0.0, 7.72, 17.97], [-2.22, 2.73, 18.17], [-1.48, 6.06, 18.81], [-4.44, 6.03, 18.87], [2.22, 9.36, 19.52], [-5.92, 4.37, 19.71], [-2.95, 6.49, 20.73], [-0.71, 1.52, 20.83], [-1.52, 4.81, 21.48], [-4.51, 4.84, 21.55], [0.82, 8.04, 22.16], [-3.09, 3.12, 22.47], [-6.05, 5.29, 23.36], [3.47, 7.45, 23.63], [-1.52, 3.53, 24.08], [-4.72, 3.52, 24.07], [-5.04, 6.84, 26.17], [-0.18, 9.14, 24.67], [-6.52, 8.16, 37.64], [-6.78, 6.37, 35.46], [-5.07, 7.01, 34.28], [-6.52, 8.13, 33.0], [-6.79, 6.34, 31.7], [-5.07, 6.97, 30.41], [-6.53, 8.07, 29.09], [-6.78, 6.31, 27.93], [-3.36, 7.67, 37.64], [-3.62, 5.89, 35.46], [-1.91, 6.53, 34.28], [-3.36, 7.64, 33.0], [-3.62, 5.86, 31.71], [-1.92, 6.47, 30.37], [-3.38, 7.58, 29.09], [-3.63, 5.83, 27.94], [0.98, 4.3, 37.64], [0.72, 2.52, 35.46], [2.43, 3.15, 34.28], [0.98, 4.27, 33.0], [0.72, 2.49, 31.71], [2.44, 3.11, 30.38], [0.98, 4.26, 29.09], [0.71, 2.44, 28.02], [-7.71, 11.05, 37.64], [-7.96, 9.27, 35.46], [-6.25, 9.9, 34.28], [-7.7, 11.02, 33.0], [-7.97, 9.23, 31.69], [-6.24, 9.86, 30.37], [-7.69, 10.98, 29.09], [-8.01, 9.23, 27.98], [-4.55, 10.57, 37.64], [-4.81, 8.78, 35.46], [-3.1, 9.42, 34.28], [-4.55, 10.54, 33.0], [-4.81, 8.75, 31.71], [-3.12, 9.36, 30.38], [-4.53, 10.52, 29.07], [-4.84, 8.7, 27.95], [-1.39, 10.08, 37.64], [-1.65, 8.3, 35.46], [0.06, 8.94, 34.28], [-1.39, 10.05, 33.0], [-1.65, 8.27, 31.7], [0.07, 8.88, 30.38], [-1.39, 10.01, 29.14], [-1.66, 8.26, 27.98], [-0.2, 7.19, 37.64], [-0.46, 5.41, 35.46], [1.25, 6.04, 34.28], [-0.2, 7.16, 33.0], [-0.46, 5.38, 31.7], [1.26, 6.01, 30.4], [-0.2, 7.11, 29.09], [-0.48, 5.35, 27.93], [2.96, 6.71, 37.64], [2.7, 4.93, 35.46], [4.41, 5.56, 34.28], [2.96, 6.68, 33.0], [2.69, 4.89, 31.7], [4.38, 5.51, 30.36], [2.95, 6.63, 29.05], [2.63, 4.87, 27.91], [-5.73, 13.46, 37.64], [-5.99, 11.68, 35.46], [-4.28, 12.31, 34.28], [-5.73, 13.43, 33.0], [-6.0, 11.64, 31.69], [-4.27, 12.25, 30.38], [-5.72, 13.38, 29.14], [-6.0, 11.62, 27.9], [-8.49, 5.75, 37.64], [-2.83, 11.19, 35.46], [-7.04, 4.6, 34.28], [-8.49, 5.72, 33.0], [-2.83, 11.15, 31.69], [-7.04, 4.57, 30.37], [-8.53, 5.65, 29.07], [-2.78, 11.09, 27.93], [-5.34, 5.26, 37.64], [-5.6, 3.48, 35.46], [-3.89, 4.12, 34.28], [-5.33, 5.23, 33.0], [-5.6, 3.45, 31.7], [-3.89, 4.09, 30.38], [-5.34, 5.21, 29.08], [0.32, 10.59, 27.99], [1.77, 9.6, 37.64], [1.51, 7.82, 35.46], [3.22, 8.45, 34.28], [1.77, 9.57, 33.0], [1.51, 7.79, 31.71], [3.21, 8.39, 30.38], [1.79, 9.55, 29.13], [1.49, 7.76, 27.95], [-0.99, 1.89, 37.64], [4.67, 7.34, 35.46], [0.46, 0.74, 34.28], [-0.99, 1.86, 33.0], [4.66, 7.3, 31.7], [0.46, 0.71, 30.41], [-1.0, 1.82, 29.13], [4.73, 7.27, 27.94], [-9.68, 8.64, 37.64], [-9.94, 6.86, 35.46], [-8.23, 7.49, 34.28], [-9.68, 8.61, 33.0], [-9.94, 6.82, 31.7], [-8.23, 7.43, 30.36], [-9.69, 8.55, 29.12], [-9.96, 6.79, 27.91], [-2.18, 4.78, 37.64], [-2.44, 3.0, 35.46], [-0.73, 3.63, 34.28], [-2.18, 4.75, 33.0], [-2.44, 2.96, 31.7], [-0.72, 3.61, 30.38], [-2.18, 4.68, 29.12], [-2.42, 2.93, 27.96]], "relaxed_positions_A": [[-5.91, 12.53, 7.49], [-2.09, 7.49, 7.16], [-1.38, 11.05, 8.15], [-4.57, 10.98, 8.22], [-9.52, 7.08, 8.58], [-5.96, 9.25, 8.92], [-2.97, 11.37, 9.83], [-6.63, 6.43, 10.09], [-1.49, 9.69, 10.71], [-4.45, 9.65, 10.78], [-5.14, 13.0, 11.42], [-2.97, 8.01, 11.61], [-5.92, 10.15, 12.56], [-8.14, 5.16, 12.76], [-1.48, 8.49, 13.4], [-4.44, 8.46, 13.46], [-3.7, 11.79, 14.11], [-5.92, 14.02, 14.3], [-2.96, 8.94, 15.27], [-0.74, 11.18, 15.46], [-1.48, 7.27, 16.11], [-4.44, 7.25, 16.17], [-5.18, 10.57, 16.81], [-8.88, 5.58, 17.01], [-5.92, 7.72, 17.97], [-2.22, 9.96, 18.17], [-7.4, 6.06, 18.81], [-4.44, 13.26, 18.87], [-3.7, 9.36, 19.52], [-5.92, 11.6, 19.71], [-8.88, 6.48, 20.72], [-0.75, 8.74, 20.87], [-7.42, 4.84, 21.51], [-4.48, 12.06, 21.52], [-5.08, 8.06, 22.2], [-3.05, 10.37, 22.52], [-6.03, 12.54, 23.27], [-2.33, 7.43, 23.83], [-1.46, 10.79, 24.12], [-4.7, 10.78, 24.06], [-5.72, 13.4, 26.22], [-6.17, 9.26, 24.67], [0.01, 5.3, 7.49], [-8.02, 7.49, 7.16], [-7.3, 11.05, 8.15], [1.36, 3.75, 8.22], [2.32, 7.08, 8.58], [-0.04, 2.02, 8.92], [2.95, 4.14, 9.83], [5.21, 6.43, 10.09], [-7.41, 9.69, 10.71], [1.47, 2.42, 10.78], [0.78, 5.77, 11.42], [-8.89, 8.01, 11.61], [0.0, 2.92, 12.56], [3.7, 5.16, 12.76], [-7.4, 8.49, 13.4], [-10.36, 8.46, 13.46], [2.22, 4.56, 14.11], [0.0, 6.79, 14.3], [-8.88, 8.94, 15.27], [-6.66, 11.18, 15.46], [-7.4, 7.27, 16.11], [-10.36, 7.25, 16.17], [0.74, 3.34, 16.81], [2.96, 5.58, 17.01], [0.0, 0.49, 17.97], [-8.14, 9.96, 18.17], [4.44, 6.06, 18.81], [1.48, 6.03, 18.87], [-9.62, 9.36, 19.52], [0.0, 4.37, 19.71], [2.96, 6.5, 20.71], [-6.62, 8.72, 20.92], [-7.44, 12.05, 21.45], [1.41, 4.84, 21.54], [-11.05, 8.08, 22.1], [-9.01, 10.37, 22.47], [-0.11, 5.26, 23.35], [-8.42, 7.46, 23.78], [-7.46, 10.89, 24.07], [1.22, 3.47, 24.07], [1.26, 6.0, 26.21], [-0.19, 1.9, 24.67], [-5.91, 5.3, 7.49], [3.83, 7.49, 7.16], [-1.38, 3.82, 8.15], [-4.57, 3.75, 8.22], [-3.6, 7.08, 8.58], [-0.04, 9.25, 8.92], [-2.97, 4.14, 9.83], [-0.71, 6.43, 10.09], [-1.49, 2.46, 10.71], [1.47, 9.65, 10.78], [-5.14, 5.77, 11.42], [2.95, 8.01, 11.61], [0.0, 10.15, 12.56], [-2.22, 5.16, 12.76], [-1.48, 1.26, 13.4], [1.48, 8.46, 13.46], [-3.7, 4.56, 14.11], [-5.92, 6.79, 14.3], [2.96, 8.94, 15.27], [-0.74, 3.95, 15.46], [4.44, 7.27, 16.11], [1.48, 7.25, 16.17], [-5.18, 3.34, 16.81], [-2.96, 5.58, 17.01], [0.0, 7.72, 17.97], [-2.22, 2.73, 18.17], [-1.48, 6.06, 18.81], [-4.44, 6.03, 18.87], [2.22, 9.36, 19.52], [-5.92, 4.37, 19.71], [-2.96, 6.48, 20.72], [-0.73, 1.52, 20.83], [-1.51, 4.83, 21.5], [-4.51, 4.84, 21.56], [0.81, 8.09, 22.12], [-3.06, 3.14, 22.5], [-6.02, 5.29, 23.37], [3.48, 7.49, 23.66], [-1.49, 3.54, 24.12], [-4.66, 3.54, 24.14], [-5.04, 6.84, 26.22], [-0.13, 9.16, 24.69], [-6.53, 8.14, 37.7], [-6.79, 6.36, 35.52], [-5.08, 7.0, 34.34], [-6.53, 8.11, 33.06], [-6.79, 6.34, 31.74], [-5.07, 6.96, 30.41], [-6.54, 8.08, 29.12], [-6.81, 6.32, 27.96], [-3.37, 7.66, 37.7], [-3.63, 5.88, 35.52], [-1.92, 6.51, 34.34], [-3.37, 7.63, 33.06], [-3.63, 5.86, 31.75], [-1.92, 6.49, 30.4], [-3.37, 7.58, 29.12], [-3.61, 5.82, 27.96], [0.98, 4.29, 37.7], [0.72, 2.5, 35.52], [2.43, 3.14, 34.34], [0.98, 4.26, 33.06], [0.72, 2.48, 31.76], [2.43, 3.12, 30.41], [0.97, 4.25, 29.12], [0.71, 2.46, 28.03], [-7.71, 11.04, 37.7], [-7.97, 9.25, 35.52], [-6.26, 9.89, 34.34], [-7.71, 11.01, 33.06], [-7.97, 9.22, 31.74], [-6.25, 9.86, 30.41], [-7.7, 10.97, 29.13], [-8.04, 9.22, 28.0], [-4.55, 10.55, 37.7], [-4.81, 8.77, 35.52], [-3.1, 9.41, 34.34], [-4.55, 10.52, 33.06], [-4.82, 8.74, 31.75], [-3.11, 9.37, 30.4], [-4.53, 10.52, 29.1], [-4.84, 8.7, 27.99], [-1.39, 10.07, 37.7], [-1.65, 8.29, 35.52], [0.06, 8.92, 34.34], [-1.39, 10.04, 33.06], [-1.66, 8.26, 31.75], [0.06, 8.9, 30.41], [-1.39, 10.01, 29.14], [-1.67, 8.26, 27.98], [-0.21, 7.18, 37.7], [-0.47, 5.4, 35.52], [1.24, 6.03, 34.34], [-0.21, 7.15, 33.06], [-0.47, 5.37, 31.75], [1.24, 6.01, 30.4], [-0.21, 7.12, 29.11], [-0.49, 5.36, 27.95], [2.95, 6.7, 37.7], [2.69, 4.92, 35.52], [4.4, 5.55, 34.34], [2.95, 6.67, 33.06], [2.69, 4.89, 31.74], [4.37, 5.52, 30.39], [2.95, 6.63, 29.1], [2.65, 4.86, 27.95], [-5.74, 13.45, 37.7], [-6.0, 11.66, 35.52], [-4.29, 12.3, 34.34], [-5.74, 13.42, 33.06], [-6.0, 11.64, 31.74], [-4.28, 12.26, 30.39], [-5.73, 13.39, 29.17], [-6.0, 11.61, 27.95], [-8.5, 5.73, 37.7], [-2.84, 11.18, 35.52], [-7.05, 4.59, 34.34], [-8.5, 5.7, 33.06], [-2.84, 11.15, 31.74], [-7.06, 4.56, 30.4], [-8.53, 5.64, 29.12], [-2.8, 11.09, 27.95], [-5.34, 5.25, 37.7], [-5.6, 3.47, 35.52], [-3.89, 4.1, 34.34], [-5.34, 5.22, 33.06], [-5.61, 3.45, 31.75], [-3.89, 4.08, 30.42], [-5.34, 5.2, 29.11], [0.33, 10.61, 28.0], [1.76, 9.59, 37.7], [1.51, 7.81, 35.52], [3.22, 8.44, 34.34], [1.77, 9.56, 33.06], [1.5, 7.78, 31.75], [3.21, 8.41, 30.4], [1.78, 9.56, 29.15], [1.5, 7.76, 27.98], [-1.0, 1.88, 37.7], [4.66, 7.33, 35.52], [0.45, 0.73, 34.34], [-1.0, 1.85, 33.06], [4.66, 7.3, 31.74], [0.46, 0.71, 30.41], [-1.0, 1.83, 29.15], [4.7, 7.28, 27.94], [-9.69, 8.63, 37.7], [-9.94, 6.84, 35.52], [-8.24, 7.48, 34.34], [-9.68, 8.6, 33.06], [-9.95, 6.81, 31.75], [-8.24, 7.45, 30.41], [-9.7, 8.56, 29.15], [-9.94, 6.8, 27.94], [-2.18, 4.77, 37.7], [-2.44, 2.99, 35.52], [-0.73, 3.62, 34.34], [-2.18, 4.74, 33.06], [-2.44, 2.96, 31.74], [-0.73, 3.6, 30.41], [-2.18, 4.68, 29.16], [-2.43, 2.92, 27.97]], "largest_force_eV_per_A": 0.045}, "notes_on_the_results": {"warnings": ["The Fermi level has reached r²SCAN's own valence band, whose carriers hold it back, so the barriers are less sure. The edges are read just behind the relaxed atoms.", "A negative barrier's size isn't reliable, since the edges were corrected after the charge had settled, and the k-mesh misses the band's extremum. It means that there is little or no barrier, and that the other is about the gap.", "The joined cell has rearranged, moving an atom of S in LaOS by 2.5 Å, and another search could end elsewhere.", "The crystals have begun to react or mix, and the values include that. These atoms have lost at least half of their shortest bonds to their own crystal, and are bonded to the other: 3 S of LaOS (from S to Ta)."]}, "run_times": ["structure search with the learned potential PET-MAD and D3 (246 atoms): 423 s on 16 vCPUs (Intel Xeon).", "r²SCAN+rVV10 potentials and edges of a bulk crystal in our DFT code (12 atoms): 8 s on 16 vCPUs (AMD EPYC).", "HSE06 band edges of a bulk crystal in our DFT code (12 atoms): 12 s on 16 vCPUs (AMD EPYC).", "r²SCAN+rVV10 relaxation of a slab in our DFT code, 6 runs (120 to 246 atoms): 196 to 3,611 s each on 16 vCPUs (Intel Xeon).", "r²SCAN+rVV10 single point of a slab in our DFT code, 2 runs (246 atoms): 298 to 431 s each on 60 vCPUs (Intel Xeon).", "r²SCAN+rVV10 single point of a slab in our DFT code, 3 runs (120 to 126 atoms): 75 to 195 s each on 16 vCPUs (Intel Xeon)."]}